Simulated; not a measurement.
{"material": "amorphous Mg₄₈Si₄₅Ti₇ oxynitride with 12% N", "family": "silicate, aluminate and oxynitride glasses", "design": {"Al": 0, "Mg": 48, "Sr": 0, "La": 0, "Y": 0, "Sc": 0, "Ta": 0, "Ti": 7, "nitrogen": 12}, "nominal_atomic_percent": {"Mg": 19.72, "Si": 18.49, "Ti": 2.88, "O": 51.84, "N": 7.07}, "method": "One small cell of this glass, which a learned potential quenched from the melt. r²SCAN in the DFT code relaxed the atoms without spin, in a cell whose volume the potential had set, and HSE06 was run on the result. A gap lies between a cell's highest filled and lowest empty levels at Γ, so tail and defect states count. The formation energy is from the elements' crystals and O₂ and N₂ molecules, with no correction. The quench is many orders of magnitude faster than any real melt's, and the glass has no hydrogen or pores, so a deposited film may be denser or lighter. This composition may crystallise, unmix or lose nitrogen when it is really melted.", "check_against_measurements": "None of these values has been checked against measurements.", "atoms_in_the_cell": {"Mg": 16, "N": 6, "O": 43, "Si": 15, "Ti": 3}, "shows_crystalline_order": false, "formation_energy_ev_per_atom": -2.71, "r2scan_gap_ev": 2.379, "hse06_gap_ev": 3.59, "relaxation": {"converged": true, "steps": 11, "energy_change_ev": -0.174, "largest_force_left_ev_per_angstrom": 0.038}, "structure_from_the_learned_potential": {"cubic_cell_side_angstrom": 10.067, "positions_angstrom": {"Mg": [[3.165, 5.007, 7.116], [3.715, 0.892, 6.643], [1.558, 9.225, 4.492], [7.775, 1.99, 7.897], [7.616, 8.63, 9.612], [4.815, 7.577, 7.632], [6.807, 8.398, 2.928], [0.131, 4.957, 1.766], [4.076, 6.779, 4.871], [6.39, 9.372, 5.952], [9.684, 4.741, 6.306], [6.073, 5.134, 6.612], [8.089, 4.903, 3.757], [9.841, 1.849, 1.242], [8.737, 1.544, 4.405], [1.056, 2.192, 6.392]], "N": [[1.634, 8.129, 8.704], [2.231, 3.231, 4.78], [8.229, 8.495, 5.812], [8.435, 2.749, 9.948], [4.793, 2.066, 4.858], [5.825, 7.207, 5.912]], "O": [[3.039, 8.513, 1.436], [1.198, 6.603, 1.261], [0.638, 8.695, 2.71], [2.021, 0.838, 7.604], [2.416, 3.389, 7.741], [0.283, 4.741, 9.786], [2.58, 7.361, 3.685], [0.109, 0.428, 5.317], [9.802, 3.059, 5.06], [7.416, 6.794, 3.753], [9.039, 7.335, 9.35], [10.066, 9.958, 0.491], [4.164, 4.056, 2.95], [9.572, 9.933, 7.814], [9.571, 3.19, 7.568], [4.779, 5.541, 8.208], [6.982, 0.345, 8.753], [5.734, 9.66, 3.951], [8.238, 4.668, 1.813], [3.266, 10.023, 4.911], [4.336, 4.772, 5.452], [0.675, 3.115, 2.412], [4.831, 5.565, 0.872], [6.031, 3.246, 1.191], [5.988, 7.475, 9.325], [7.288, 1.112, 5.838], [3.893, 0.774, 2.43], [9.063, 0.71, 2.684], [4.911, 9.537, 7.458], [3.46, 3.354, 0.47], [6.468, 3.249, 6.834], [0.902, 5.958, 7.428], [8.08, 8.635, 1.54], [7.245, 3.14, 4.198], [2.581, 0.59, 0.086], [8.006, 5.602, 5.924], [5.005, 9.838, 0.228], [3.117, 7.032, 6.622], [0.837, 8.288, 6.083], [0.882, 2.211, 9.61], [6.982, 4.981, 9.55], [0.181, 5.166, 3.836], [4.522, 1.69, 8.472]], "Si": [[3.83, 3.534, 4.471], [4.606, 4.017, 1.398], [9.433, 9.424, 1.891], [3.626, 9.963, 1.074], [1.65, 7.404, 7.171], [4.437, 0.577, 3.962], [9.826, 3.325, 9.166], [7.43, 7.074, 5.385], [7.447, 3.89, 0.637], [5.381, 0.342, 8.799], [1.922, 7.667, 2.26], [6.431, 2.463, 5.412], [5.653, 5.916, 9.561], [0.826, 3.638, 3.955], [9.569, 9.325, 6.296]], "Ti": [[2.807, 2.364, 9.146], [0.509, 6.65, 9.431], [1.069, 9.966, 8.922]]}}, "structure_relaxed_by_dft": {"cubic_cell_side_angstrom": 10.067, "positions_angstrom": {"Mg": [[3.191, 4.983, 7.091], [3.707, 0.932, 6.684], [1.608, 9.198, 4.476], [7.73, 1.999, 7.934], [7.593, 8.616, 9.721], [4.767, 7.591, 7.67], [7.089, 8.529, 3.206], [0.123, 5.003, 1.791], [4.154, 6.778, 4.862], [6.388, 9.361, 6.008], [9.689, 4.763, 6.241], [6.093, 5.141, 6.716], [8.023, 4.865, 3.73], [9.876, 1.903, 1.231], [8.721, 1.548, 4.403], [1.02, 2.185, 6.356]], "N": [[1.624, 8.127, 8.624], [2.232, 3.306, 4.82], [8.214, 8.513, 5.456], [8.427, 2.766, 9.903], [4.787, 2.069, 4.903], [5.845, 7.237, 6.019]], "O": [[3.085, 8.464, 1.382], [1.2, 6.622, 1.259], [0.725, 8.764, 2.672], [1.962, 0.835, 7.581], [2.472, 3.361, 7.751], [0.226, 4.786, 9.758], [2.617, 7.371, 3.667], [0.129, 0.398, 5.266], [9.81, 3.04, 5.026], [7.2, 6.686, 3.748], [9.044, 7.322, 9.346], [10.042, 9.97, 0.424], [4.188, 4.035, 2.969], [9.546, 9.776, 7.71], [9.598, 3.212, 7.538], [4.743, 5.573, 8.247], [6.975, 0.318, 8.779], [5.73, 9.674, 4.022], [8.249, 4.647, 1.799], [3.265, 10.039, 4.96], [4.404, 4.771, 5.456], [0.71, 3.177, 2.407], [4.816, 5.569, 0.901], [6.037, 3.26, 1.194], [5.973, 7.488, 9.363], [7.283, 1.11, 5.884], [3.847, 0.719, 2.471], [9.109, 0.745, 2.663], [4.889, 9.555, 7.492], [3.459, 3.355, 0.498], [6.461, 3.248, 6.861], [0.893, 5.932, 7.418], [8.158, 8.611, 1.619], [7.247, 3.104, 4.225], [2.563, 0.566, 0.072], [7.988, 5.591, 5.92], [5.014, 9.862, 0.266], [3.099, 6.998, 6.577], [0.791, 8.186, 5.984], [0.888, 2.279, 9.614], [6.956, 5.004, 9.542], [0.145, 5.181, 3.871], [4.526, 1.701, 8.509]], "Si": [[3.847, 3.541, 4.497], [4.614, 4.017, 1.416], [9.496, 9.468, 1.864], [3.615, 9.956, 1.078], [1.626, 7.365, 7.106], [4.433, 0.571, 3.997], [9.818, 3.358, 9.136], [7.377, 7.017, 5.357], [7.445, 3.901, 0.615], [5.371, 0.346, 8.834], [1.959, 7.673, 2.236], [6.433, 2.457, 5.446], [5.624, 5.934, 9.591], [0.828, 3.669, 3.956], [9.538, 9.255, 6.151]], "Ti": [[2.803, 2.373, 9.183], [0.502, 6.643, 9.417], [1.03, 9.909, 8.844]]}}, "run_times": ["a learned potential's quench at 7 K/ps in LAMMPS, 4 melts to a run, 4 runs (397 to 399 atoms): 3,172 to 4,195 s each on 4 vCPUs (AMD EPYC).", "a learned potential's quench of 6 small cells in LAMMPS (80 atoms): 386 s on 4 vCPUs (AMD EPYC).", "r²SCAN relaxation, 6 runs (80 to 83 atoms): 23 to 124 s each on 16 vCPUs (Intel Xeon).", "r²SCAN single point, 6 runs (80 to 83 atoms): 7 to 27 s each on 16 vCPUs (Intel Xeon).", "HSE06 single point, 6 runs (80 to 83 atoms): 18 to 34 s each on 16 vCPUs (Intel Xeon)."]}